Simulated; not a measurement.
{"formula": "CuTcF7", "space_group": "C2/c", "property": "Bader charges", "method": {"name": "r²SCAN+U (U = 3 eV on Cu), with Bader's analysis of the density", "program": "our DFT code", "known_error": "In our tests on over 100 crystals, our DFT code's and VASP's mean charges of an element differed by 0.01 e in the median, and by about 0.3 e at most, in perchlorates, where our DFT code's match a calculation with all the electrons."}, "notes": ["Sites are numbered by element in the order of the structure's list, and are given only where an element's atoms differ by 0.05 e or more.", "A Bader charge is not an oxidation state: in a salt it's usually smaller, and in an alloy it also counts how the atoms share the space.", "Our own script averages the atoms' charges, and gives any maximum of the density on a bond between two like atoms of a non-metal or metalloid to those atoms.", "The remaining notes are on the crystal's structure and ground state.", "r²SCAN+U can choose the wrong magnetic order, or give one to a crystal that really has none.", "With a U, an order of the d orbitals can distort a crystal far more than it really does."], "caution": "The crystal's structure or ground state is in some doubt; see the notes after the results.", "values": {"mean_charges_e": {"Cu": 1.49, "Tc": 2.72, "F": -0.6}, "charges_of_unlike_sites_e": {"F1": -0.7, "F2": -0.64, "F3": -0.59, "F4": -0.53}, "mean_basin_volumes_Å3": {"Cu": 9.0, "Tc": 9.3, "F": 15.0}}, "structure": {"cell": {"a": 12.969, "b": 6.918, "c": 7.091, "beta": 119.91}, "sites": [["Cu", "4a", 0, 0, 0], ["Tc", "4c", 0.25, 0.25, 0], ["F", "4e", 0, 0.079, 0.25], ["F", "8f", 0.1212, 0.204, 0.0587], ["F", "8f", 0.1439, 0.2147, 0.7036], ["F", "8f", 0.2167, 0.4908, 0.4715]], "relaxed_in": "r²SCAN+U (U = 3 eV on Cu)", "starting_structure": "a guess, made by putting other elements into another crystal's structure, and relaxing or resizing it with learned potentials"}, "ground_state": {"method": "r²SCAN+U", "program": "our DFT code", "energy_above_hull_meV_per_atom": 3, "magnetic_order": "antiferromagnetic"}, "notes_on_the_results": {"notes": ["The basins leave out 11% of the cell, where the density is under 0.001 electrons per bohr³.", "The remaining notes are on the crystal's structure and ground state.", "The crystal's relaxation began in space group Imma with 18 atoms in the primitive cell, and didn't keep that symmetry.", "The crystal has moments on Tc, which has no U, and in our tests on such compounds the gap in r²SCAN+U was typically a third of HSE06's."]}, "run_times": {"this_property": ["Our DFT code, r²SCAN+U single point with Bader charges (18 atoms, 144 k-points, spin-polarised): 84 s on 16 vCPUs (Intel Xeon)."]}}